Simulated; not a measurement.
{"series": "Thermal ALD from [RhCl(PF3)2]2 and O3", "what_changes": "the film or its face", "about": "These values are gathered from the members' own records, and the series may have further members that aren't given here. A pair of members is compared in the methods that have both. The methods disagree on it if two put it in opposite orders, each by more than any stated margin, and it's otherwise too close to tell if one is within that margin. Signs are counted likewise. A percentage is null where the mean size is within the margin. Agreement between methods doesn't show that they're right.", "quantities": [{"quantity": "the lowest temperature at which the film grows, limited or not, in K", "methods_and_checks": ["Our own mean-field simulations of thermal ALD on one face of the film, every 25 °C from 50 to 650 °C, with rate constants from plane-wave DFT: rev-vdW-DF2's structures and vibrations, and each functional's single points. Doses are 10 Pa of the precursor for 2 s and 100 Pa of each co-reactant for 10 s. optB88-vdW is close kin to rev-vdW-DF2, and RPBE has no dispersion, which can give a molecule a false barrier to landing. The model has only the film's own surface and buries free carbon only where a quantity says so, so it can miss the decomposition that ends a real window. It assumes that by-products never return, so that an uphill cycle can run, that a dose of Si or B limits itself, and that just one layer of a compound film can react in a cycle, and mixes freely. It also assumes that H and a co-reactant's own species don't crowd the precursor's, though in DFT's layers they do. Many windows rest on that, so a note gives rev-vdW-DF2's value with shared crowding where it differs. Each cycle has its own list of steps, whose choice can change a carbon-bearing precursor's growth hundreds of times, and decide whether there is any. A full layer can jam, since a step's products need their whole size in it, which can give a false lack of growth. Growth can be very sensitive to those sizes: making one residue 7% smaller cut one cycle's a hundredfold, and giving fragments that differ only in H their own sizes, in place of one, moved some onsets by over 200 K, in several functionals alike. Growth counts as the film's where it's near its composition, the precursor doesn't go on depositing with its residues, and no one foreign solid stays favoured, with over one atom a nm² of its foreign elements on the face, through all the doses (in unlimited growth, the precursor's) of the last cycle, or of most of the last ones where they swing. One usually is after some dose, so a real film may be impure. Growth doesn't count as self-limited where a longer dose of the precursor, or of a co-reactant with Al or Zn, was found to raise the deposit steeply, to several layers. All four functionals put every checked deposition from a halide, a carbonyl or RuO4 too far uphill, by about half of its enthalpy's mean size, so a lack of growth, or etching, may be false even where they agree. This model missed our pass mark against published processes (70% of each outcome right, and temperatures within 50 K, better than guessing their median and 75% in order). So did an earlier version, whose cases guided its changes. It ran at its own doses, on flat faces, and is fitted to no case, but wasn't built blind to any. Growth counted, self-limited or not, at any temperature that the paper tried, unless one foreign solid stayed favoured. The figures are rev-vdW-DF2's. Its new cases are too few for a pass. Of 6 processes that grew the metal, it grew it in 3, but all of those are just old cases with one more dose. In 6 that grew an oxide or a nitride, it grew no metal, but nothing else either. For 7 precursors, its temperatures of decomposition were a mean 219 K from the published ones (42% of the absolute temperature; +162 K with its sign), or 120 K (23%; +40 K) if their carbon can become graphite, against 85 K for guessing their median. Many of the published ones are only upper bounds, and one is disputed. On the old cases, which are no test of the changes, it grew the metal in 19 of the 24 that did (RPBE in 4, and rev-vdW-DF2 in 2 if every adsorbate crowds every other), and wrongly in 3 of the 11 that didn't. It was off by 78 K (16%; +58 K) in 18 lowest reported temperatures of growth, against 47 K for guessing, and by 267 K (50%; +255 K) in 8 of decomposition, or 126 K (24%; +37 K) with graphite, against 86 K. Temperatures outside 50 to 650 °C count as those ends, and without graphite 9 of the 15 precursors didn't decompose below 650 °C. Most of the processes that grew the metal burn the ligands of Ru, Rh or Ir, and none confirms the model's growth from a chloride, or of a silicide or an aluminide. The model also missed our pass mark on published processes for Co, Cu, Ni, Pt, W and four nitrides, with no silicide or aluminide among them. They were listed beforehand, but the model was then changed after runs on closely related cycles, and a few weren't calculated. In rev-vdW-DF2 it grew the metal in 13 of 15 that did (7 if every adsorbate crowds every other, and 4 in RPBE), though two of those were only a Cu precursor's own decomposition. The count stayed at 13 until more of nitrogen's steps were added, which made it 14, but that came after these results had been seen, so the gain is no test. It grew the metal in just 2 of 12 more that had been set aside as poorer tests. It grew a conducting nitride in 2 of 10 that did, and only from 450 °C. Of 28 that gave an oxide, another nitride or nothing, it wrongly grew the conductor in 11 (4 with that crowding), and nothing in 14. With O₂ or O₃ as the only co-reactant, all 12 processes of Co, Cu, Ni and W really gave oxides, but it gave the metal in 7. It was off by a mean 122 K (23% of the absolute temperature; +89 K with its sign) in 11 lowest reported temperatures of growth, most of all on the nitrides, against 79 K for guessing their median. In 11 temperatures of decomposition, many only bounds and none on Cu or Ni, it was off by 264 K (51%; +264 K), or 135 K (26%; +84 K) with graphite, against 66 K. Those figures count as 650 °C the 2 that didn't grow below that, and the 7 that didn't decompose (1 with graphite)."], "members": [{"member": "Rh(100)", "note": "The cycles already deposit from 623 K in rev-vdW-DF2 (solid RhO2) and 648 K in optB88-vdW (solid RhO2), and only the favouring of that solid keeps this from counting. How much of it would form wasn't calculated. RhO2 leaves as fast as its vapour pressure in the model allows at 350 to 450 °C in RPBE. That rate is an upper bound, and the pressure can be several powers of ten off, so any etching, onset or end of growth there is unsure. Near or below the simulated amounts of O*, DFT's layers rebuild the face or react, so their saturation is unsure, and a real face may go on reacting.", "rev-vdW-DF2": 698.0, "r²SCAN+rVV10": 623.0, "optB88-vdW": 748.0, "RPBE": 548.0}, {"member": "Rh(111)", "note": "The cycles already deposit from 723 K in rev-vdW-DF2 (solid RhO2) and 698 K in optB88-vdW (solid RhO2), and only the favouring of that solid keeps this from counting. How much of it would form wasn't calculated. RhCl3 (which is assumed to be as volatile as RhI3) or RhO2 leaves as fast as its vapour pressure in the model allows at 550 to 625 °C in r²SCAN+rVV10; 525 °C in optB88-vdW; 350 °C in RPBE. That rate is an upper bound, and the pressure can be several powers of ten off, so any etching, onset or end of growth there is unsure.", "rev-vdW-DF2": 748.0, "r²SCAN+rVV10": 773.0, "optB88-vdW": 798.0, "RPBE": 698.0}, {"member": "Rh(211)", "note": "None up to 923 K in RPBE. The cycles already deposit from 648 K in rev-vdW-DF2 (solid RhO2), 723 K in r²SCAN+rVV10 (solid Rh2O3) and 648 K in optB88-vdW (solid RhO2), and only the favouring of that solid keeps this from counting. How much of it would form wasn't calculated. In the model all sites are alike, and each fragment and top has the best place that was found, so on this face every site can act as the step's edge, and the terraces have no paths of their own. RhCl3 (which is assumed to be as volatile as RhI3) or RhO2 leaves as fast as its vapour pressure in the model allows at 550 to 625 °C in r²SCAN+rVV10; 525 to 550 °C in optB88-vdW; 375 to 650 °C in RPBE. That rate is an upper bound, and the pressure can be several powers of ten off, so any etching, onset or end of growth there is unsure. Up to 400 °C the film is etched as RhO2 in only some functionals (375 to 400 °C in RPBE), so that may be their error. At 375 °C that gas's vapour pressure is about 1e-17 Pa in rev-vdW-DF2, 1e-23 Pa in r²SCAN+rVV10, 1e-18 Pa in optB88-vdW and 1e-5 Pa in RPBE. In rev-vdW-DF2 at 325 to 650 °C the cycles leave over 1.5 units of adsorbed oxide on each nm². It's crowded by its footprint, a rough rule on which the growth can depend strongly. Near or below the simulated amounts of O*, DFT's layers rebuild the face or react, so their saturation is unsure, and a real face may go on reacting.", "rev-vdW-DF2": 698.0, "r²SCAN+rVV10": 748.0, "optB88-vdW": 698.0}], "agreement": {"margin": 25.0, "all methods but RPBE": {"on_each_member's_sign": {"agree": 3, "disagree": 0}, "on_each_pair's_order": {"agree": 1, "disagree": 1, "too_close_to_tell": 1}}, "all methods": {"on_each_member's_sign": {"agree": 3, "disagree": 0}, "on_each_pair's_order": {"agree": 1, "disagree": 1, "too_close_to_tell": 1}}, "r²SCAN+rVV10 against rev-vdW-DF2": {"on_each_member's_sign": {"agree": 3, "disagree": 0}, "on_each_pair's_order": {"agree": 1, "disagree": 0, "too_close_to_tell": 2}, "mean_difference": 0.0, "mean_absolute_difference_as_percent_of_the_mean_size": 7.0, "mean_absolute_difference_in_changes_between_members_as_percent_of_their_mean_size": 250.0}, "optB88-vdW against rev-vdW-DF2": {"on_each_member's_sign": {"agree": 3, "disagree": 0}, "on_each_pair's_order": {"agree": 2, "disagree": 0, "too_close_to_tell": 1}, "mean_difference": 33.3, "mean_absolute_difference_as_percent_of_the_mean_size": 4.7, "mean_absolute_difference_in_changes_between_members_as_percent_of_their_mean_size": 100.0}, "RPBE against rev-vdW-DF2": {"on_each_member's_sign": {"agree": 2, "disagree": 0}, "on_each_pair's_order": {"agree": 1, "disagree": 0}, "mean_difference": -100.0, "mean_absolute_difference_as_percent_of_the_mean_size": 13.8, "mean_absolute_difference_in_changes_between_members_as_percent_of_their_mean_size": 200.0}}}, {"quantity": "the lowest temperature at which the precursor by itself goes on depositing its metal, or a carbide, nitride, oxide or phosphide of it, in K", "methods_and_checks": ["Our own mean-field simulations of thermal ALD on one face of the film, every 25 °C from 50 to 650 °C, with rate constants from plane-wave DFT: rev-vdW-DF2's structures and vibrations, and each functional's single points. Doses are 10 Pa of the precursor for 2 s and 100 Pa of each co-reactant for 10 s. optB88-vdW is close kin to rev-vdW-DF2, and RPBE has no dispersion, which can give a molecule a false barrier to landing. The model has only the film's own surface and buries free carbon only where a quantity says so, so it can miss the decomposition that ends a real window. It assumes that by-products never return, so that an uphill cycle can run, that a dose of Si or B limits itself, and that just one layer of a compound film can react in a cycle, and mixes freely. It also assumes that H and a co-reactant's own species don't crowd the precursor's, though in DFT's layers they do. Many windows rest on that, so a note gives rev-vdW-DF2's value with shared crowding where it differs. Each cycle has its own list of steps, whose choice can change a carbon-bearing precursor's growth hundreds of times, and decide whether there is any. A full layer can jam, since a step's products need their whole size in it, which can give a false lack of growth. Growth can be very sensitive to those sizes: making one residue 7% smaller cut one cycle's a hundredfold, and giving fragments that differ only in H their own sizes, in place of one, moved some onsets by over 200 K, in several functionals alike. Growth counts as the film's where it's near its composition, the precursor doesn't go on depositing with its residues, and no one foreign solid stays favoured, with over one atom a nm² of its foreign elements on the face, through all the doses (in unlimited growth, the precursor's) of the last cycle, or of most of the last ones where they swing. One usually is after some dose, so a real film may be impure. Growth doesn't count as self-limited where a longer dose of the precursor, or of a co-reactant with Al or Zn, was found to raise the deposit steeply, to several layers. All four functionals put every checked deposition from a halide, a carbonyl or RuO4 too far uphill, by about half of its enthalpy's mean size, so a lack of growth, or etching, may be false even where they agree. This model missed our pass mark against published processes (70% of each outcome right, and temperatures within 50 K, better than guessing their median and 75% in order). So did an earlier version, whose cases guided its changes. It ran at its own doses, on flat faces, and is fitted to no case, but wasn't built blind to any. Growth counted, self-limited or not, at any temperature that the paper tried, unless one foreign solid stayed favoured. The figures are rev-vdW-DF2's. Its new cases are too few for a pass. Of 6 processes that grew the metal, it grew it in 3, but all of those are just old cases with one more dose. In 6 that grew an oxide or a nitride, it grew no metal, but nothing else either. For 7 precursors, its temperatures of decomposition were a mean 219 K from the published ones (42% of the absolute temperature; +162 K with its sign), or 120 K (23%; +40 K) if their carbon can become graphite, against 85 K for guessing their median. Many of the published ones are only upper bounds, and one is disputed. On the old cases, which are no test of the changes, it grew the metal in 19 of the 24 that did (RPBE in 4, and rev-vdW-DF2 in 2 if every adsorbate crowds every other), and wrongly in 3 of the 11 that didn't. It was off by 78 K (16%; +58 K) in 18 lowest reported temperatures of growth, against 47 K for guessing, and by 267 K (50%; +255 K) in 8 of decomposition, or 126 K (24%; +37 K) with graphite, against 86 K. Temperatures outside 50 to 650 °C count as those ends, and without graphite 9 of the 15 precursors didn't decompose below 650 °C. Most of the processes that grew the metal burn the ligands of Ru, Rh or Ir, and none confirms the model's growth from a chloride, or of a silicide or an aluminide. The model also missed our pass mark on published processes for Co, Cu, Ni, Pt, W and four nitrides, with no silicide or aluminide among them. They were listed beforehand, but the model was then changed after runs on closely related cycles, and a few weren't calculated. In rev-vdW-DF2 it grew the metal in 13 of 15 that did (7 if every adsorbate crowds every other, and 4 in RPBE), though two of those were only a Cu precursor's own decomposition. The count stayed at 13 until more of nitrogen's steps were added, which made it 14, but that came after these results had been seen, so the gain is no test. It grew the metal in just 2 of 12 more that had been set aside as poorer tests. It grew a conducting nitride in 2 of 10 that did, and only from 450 °C. Of 28 that gave an oxide, another nitride or nothing, it wrongly grew the conductor in 11 (4 with that crowding), and nothing in 14. With O₂ or O₃ as the only co-reactant, all 12 processes of Co, Cu, Ni and W really gave oxides, but it gave the metal in 7. It was off by a mean 122 K (23% of the absolute temperature; +89 K with its sign) in 11 lowest reported temperatures of growth, most of all on the nitrides, against 79 K for guessing their median. In 11 temperatures of decomposition, many only bounds and none on Cu or Ni, it was off by 264 K (51%; +264 K), or 135 K (26%; +84 K) with graphite, against 66 K. Those figures count as 650 °C the 2 that didn't grow below that, and the 7 that didn't decompose (1 with graphite)."], "members": [{"member": "Rh(100)", "rev-vdW-DF2": 623.0, "r²SCAN+rVV10": 698.0, "optB88-vdW": 648.0, "RPBE": 598.0}, {"member": "Rh(111)", "note": "RhCl3 (which is assumed to be as volatile as RhI3) leaves as fast as its vapour pressure in the model allows at 550 to 625 °C in r²SCAN+rVV10; 525 °C in optB88-vdW. That rate is an upper bound, and the pressure can be several powers of ten off, so any etching, onset or end of growth there is unsure.", "rev-vdW-DF2": 648.0, "r²SCAN+rVV10": 698.0, "optB88-vdW": 623.0, "RPBE": 548.0}, {"member": "Rh(211)", "note": "In the model all sites are alike, and each fragment and top has the best place that was found, so on this face every site can act as the step's edge, and the terraces have no paths of their own. RhCl3 (which is assumed to be as volatile as RhI3) leaves as fast as its vapour pressure in the model allows at 550 to 625 °C in r²SCAN+rVV10; 525 to 550 °C in optB88-vdW. That rate is an upper bound, and the pressure can be several powers of ten off, so any etching, onset or end of growth there is unsure.", "rev-vdW-DF2": 573.0, "r²SCAN+rVV10": 648.0, "optB88-vdW": 573.0, "RPBE": 523.0}], "agreement": {"margin": 25.0, "all methods but RPBE": {"on_each_member's_sign": {"agree": 3, "disagree": 0}, "on_each_pair's_order": {"agree": 2, "disagree": 0, "too_close_to_tell": 1}}, "all methods": {"on_each_member's_sign": {"agree": 3, "disagree": 0}, "on_each_pair's_order": {"agree": 1, "disagree": 0, "too_close_to_tell": 2}}, "r²SCAN+rVV10 against rev-vdW-DF2": {"on_each_member's_sign": {"agree": 3, "disagree": 0}, "on_each_pair's_order": {"agree": 2, "disagree": 0, "too_close_to_tell": 1}, "mean_difference": 66.7, "mean_absolute_difference_as_percent_of_the_mean_size": 10.8, "mean_absolute_difference_in_changes_between_members_as_percent_of_their_mean_size": 33.3}, "optB88-vdW against rev-vdW-DF2": {"on_each_member's_sign": {"agree": 3, "disagree": 0}, "on_each_pair's_order": {"agree": 2, "disagree": 0, "too_close_to_tell": 1}, "mean_difference": 0.0, "mean_absolute_difference_as_percent_of_the_mean_size": 2.7, "mean_absolute_difference_in_changes_between_members_as_percent_of_their_mean_size": 66.7}, "RPBE against rev-vdW-DF2": {"on_each_member's_sign": {"agree": 3, "disagree": 0}, "on_each_pair's_order": {"agree": 1, "disagree": 0, "too_close_to_tell": 2}, "mean_difference": -58.3, "mean_absolute_difference_as_percent_of_the_mean_size": 9.5, "mean_absolute_difference_in_changes_between_members_as_percent_of_their_mean_size": 100.0}}}, {"quantity": "the width of the film's window of self-limited growth up to 400 °C, in K (25 for each temperature in it)", "methods_and_checks": ["Our own mean-field simulations of thermal ALD on one face of the film, every 25 °C from 50 to 650 °C, with rate constants from plane-wave DFT: rev-vdW-DF2's structures and vibrations, and each functional's single points. Doses are 10 Pa of the precursor for 2 s and 100 Pa of each co-reactant for 10 s. optB88-vdW is close kin to rev-vdW-DF2, and RPBE has no dispersion, which can give a molecule a false barrier to landing. The model has only the film's own surface and buries free carbon only where a quantity says so, so it can miss the decomposition that ends a real window. It assumes that by-products never return, so that an uphill cycle can run, that a dose of Si or B limits itself, and that just one layer of a compound film can react in a cycle, and mixes freely. It also assumes that H and a co-reactant's own species don't crowd the precursor's, though in DFT's layers they do. Many windows rest on that, so a note gives rev-vdW-DF2's value with shared crowding where it differs. Each cycle has its own list of steps, whose choice can change a carbon-bearing precursor's growth hundreds of times, and decide whether there is any. A full layer can jam, since a step's products need their whole size in it, which can give a false lack of growth. Growth can be very sensitive to those sizes: making one residue 7% smaller cut one cycle's a hundredfold, and giving fragments that differ only in H their own sizes, in place of one, moved some onsets by over 200 K, in several functionals alike. Growth counts as the film's where it's near its composition, the precursor doesn't go on depositing with its residues, and no one foreign solid stays favoured, with over one atom a nm² of its foreign elements on the face, through all the doses (in unlimited growth, the precursor's) of the last cycle, or of most of the last ones where they swing. One usually is after some dose, so a real film may be impure. Growth doesn't count as self-limited where a longer dose of the precursor, or of a co-reactant with Al or Zn, was found to raise the deposit steeply, to several layers. All four functionals put every checked deposition from a halide, a carbonyl or RuO4 too far uphill, by about half of its enthalpy's mean size, so a lack of growth, or etching, may be false even where they agree. This model missed our pass mark against published processes (70% of each outcome right, and temperatures within 50 K, better than guessing their median and 75% in order). So did an earlier version, whose cases guided its changes. It ran at its own doses, on flat faces, and is fitted to no case, but wasn't built blind to any. Growth counted, self-limited or not, at any temperature that the paper tried, unless one foreign solid stayed favoured. The figures are rev-vdW-DF2's. Its new cases are too few for a pass. Of 6 processes that grew the metal, it grew it in 3, but all of those are just old cases with one more dose. In 6 that grew an oxide or a nitride, it grew no metal, but nothing else either. For 7 precursors, its temperatures of decomposition were a mean 219 K from the published ones (42% of the absolute temperature; +162 K with its sign), or 120 K (23%; +40 K) if their carbon can become graphite, against 85 K for guessing their median. Many of the published ones are only upper bounds, and one is disputed. On the old cases, which are no test of the changes, it grew the metal in 19 of the 24 that did (RPBE in 4, and rev-vdW-DF2 in 2 if every adsorbate crowds every other), and wrongly in 3 of the 11 that didn't. It was off by 78 K (16%; +58 K) in 18 lowest reported temperatures of growth, against 47 K for guessing, and by 267 K (50%; +255 K) in 8 of decomposition, or 126 K (24%; +37 K) with graphite, against 86 K. Temperatures outside 50 to 650 °C count as those ends, and without graphite 9 of the 15 precursors didn't decompose below 650 °C. Most of the processes that grew the metal burn the ligands of Ru, Rh or Ir, and none confirms the model's growth from a chloride, or of a silicide or an aluminide. The model also missed our pass mark on published processes for Co, Cu, Ni, Pt, W and four nitrides, with no silicide or aluminide among them. They were listed beforehand, but the model was then changed after runs on closely related cycles, and a few weren't calculated. In rev-vdW-DF2 it grew the metal in 13 of 15 that did (7 if every adsorbate crowds every other, and 4 in RPBE), though two of those were only a Cu precursor's own decomposition. The count stayed at 13 until more of nitrogen's steps were added, which made it 14, but that came after these results had been seen, so the gain is no test. It grew the metal in just 2 of 12 more that had been set aside as poorer tests. It grew a conducting nitride in 2 of 10 that did, and only from 450 °C. Of 28 that gave an oxide, another nitride or nothing, it wrongly grew the conductor in 11 (4 with that crowding), and nothing in 14. With O₂ or O₃ as the only co-reactant, all 12 processes of Co, Cu, Ni and W really gave oxides, but it gave the metal in 7. It was off by a mean 122 K (23% of the absolute temperature; +89 K with its sign) in 11 lowest reported temperatures of growth, most of all on the nitrides, against 79 K for guessing their median. In 11 temperatures of decomposition, many only bounds and none on Cu or Ni, it was off by 264 K (51%; +264 K), or 135 K (26%; +84 K) with graphite, against 66 K. Those figures count as 650 °C the 2 that didn't grow below that, and the 7 that didn't decompose (1 with graphite)."], "members": [{"member": "Rh(100)", "note": "RhO2 leaves as fast as its vapour pressure in the model allows at 350 to 450 °C in RPBE. That rate is an upper bound, and the pressure can be several powers of ten off, so any etching, onset or end of growth there is unsure. Near or below the simulated amounts of O*, DFT's layers rebuild the face or react, so their saturation is unsure, and a real face may go on reacting.", "rev-vdW-DF2": 0.0, "optB88-vdW": 0.0}, {"member": "Rh(111)", "note": "RhCl3 (which is assumed to be as volatile as RhI3) or RhO2 leaves as fast as its vapour pressure in the model allows at 550 to 625 °C in r²SCAN+rVV10; 525 °C in optB88-vdW; 350 °C in RPBE. That rate is an upper bound, and the pressure can be several powers of ten off, so any etching, onset or end of growth there is unsure.", "rev-vdW-DF2": 0.0, "r²SCAN+rVV10": 0.0, "optB88-vdW": 0.0, "RPBE": 0.0}, {"member": "Rh(211)", "note": "In the model all sites are alike, and each fragment and top has the best place that was found, so on this face every site can act as the step's edge, and the terraces have no paths of their own. RhCl3 (which is assumed to be as volatile as RhI3) or RhO2 leaves as fast as its vapour pressure in the model allows at 550 to 625 °C in r²SCAN+rVV10; 525 to 550 °C in optB88-vdW; 375 to 650 °C in RPBE. That rate is an upper bound, and the pressure can be several powers of ten off, so any etching, onset or end of growth there is unsure. Up to 400 °C the film is etched as RhO2 in only some functionals (375 to 400 °C in RPBE), so that may be their error. At 375 °C that gas's vapour pressure is about 1e-17 Pa in rev-vdW-DF2, 1e-23 Pa in r²SCAN+rVV10, 1e-18 Pa in optB88-vdW and 1e-5 Pa in RPBE. In rev-vdW-DF2 at 325 to 650 °C the cycles leave over 1.5 units of adsorbed oxide on each nm². It's crowded by its footprint, a rough rule on which the growth can depend strongly. Near or below the simulated amounts of O*, DFT's layers rebuild the face or react, so their saturation is unsure, and a real face may go on reacting.", "rev-vdW-DF2": 0.0, "r²SCAN+rVV10": 0.0, "optB88-vdW": 0.0, "RPBE": 0.0}]}]}